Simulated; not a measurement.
{"series": "Adsorption of OHx on amorphous Si₃N₄ with 4.3 F and 4.3 NH per nm²", "what_changes": "the number of H", "about": "These values are gathered from the members' own records, and the series may have further members that aren't given here. A pair of members is compared in the methods that have both. The methods disagree on it if two put it in opposite orders, each by more than any stated margin, and it's otherwise too close to tell if one is within that margin. Signs are counted likewise. A percentage is null where the mean size is within the margin. Agreement between methods doesn't show that they're right.", "quantities": [{"quantity": "adsorption energy, in eV", "methods_and_checks": ["Plane-wave PAW DFT, with one adsorbate in a periodic slab's cell. A learned potential proposed the poses, r²SCAN+rVV10 relaxed the best, and the other functionals took its lowest structure, which they relaxed again on metals and left as it was elsewhere, so another form may be lower in them. Each value is for the lowest structure found in which the adsorbate stays whole, counted from the clean slab and the free adsorbate, and is negative for binding. A member that reacted in every start, or in effect in its lowest structure, is missing. Reactions weren't searched for and no barrier was calculated, so a member with no remark on a lower product may be only metastable too. Members can also differ in their cell, as each one's coverage shows, and unlike surfaces in their slab's thickness and in how fully they're ended."], "members": [{"member": "O", "note": "0.9 per nm²; O bonded to the surface's Si at 1.60 Å, with 3 Si–N bonds of the slab opened, reaching below the outermost atoms; counted from a metastable form of the clean slab; its class is unchecked against measurements", "r²SCAN+rVV10": -5.6, "rev-vdW-DF2": -5.69, "RPBE-D3": -5.23, "HSE06-D3": -5.48, "ωB97M-V": -5.53}, {"member": "OH", "note": "0.9 per nm²; O bonded to the surface's Si at 1.63 Å, with 2 Si–N bonds of the slab opened; counted from a metastable form of the clean slab; its class is unchecked against measurements", "r²SCAN+rVV10": -3.09, "rev-vdW-DF2": -3.24, "RPBE-D3": -3.14, "HSE06-D3": -2.71, "ωB97M-V": -2.68}, {"member": "H2O", "note": "0.9 per nm²; hydrogen-bonded; counted from a metastable form of the clean slab; the search also met a lower product of a reaction, at -1.68 eV in r²SCAN+rVV10; its class is unchecked against measurements", "r²SCAN+rVV10": -0.62, "rev-vdW-DF2": -0.56, "RPBE-D3": -0.55, "HSE06-D3": -0.6, "ωB97M-V": -0.58}], "agreement": {"margin": 0.05, "all methods": {"on_each_member's_sign": {"agree": 3, "disagree": 0}, "on_each_pair's_order": {"agree": 3, "disagree": 0}}, "rev-vdW-DF2 against r²SCAN+rVV10": {"on_each_member's_sign": {"agree": 3, "disagree": 0}, "on_each_pair's_order": {"agree": 3, "disagree": 0}, "mean_difference": -0.06, "mean_absolute_difference_as_percent_of_the_mean_size": 3.2, "mean_absolute_difference_in_changes_between_members_as_percent_of_their_mean_size": 4.2}, "RPBE-D3 against r²SCAN+rVV10": {"on_each_member's_sign": {"agree": 3, "disagree": 0}, "on_each_pair's_order": {"agree": 3, "disagree": 0}, "mean_difference": 0.13, "mean_absolute_difference_as_percent_of_the_mean_size": 5.3, "mean_absolute_difference_in_changes_between_members_as_percent_of_their_mean_size": 8.4}, "HSE06-D3 against r²SCAN+rVV10": {"on_each_member's_sign": {"agree": 3, "disagree": 0}, "on_each_pair's_order": {"agree": 3, "disagree": 0}, "mean_difference": 0.173, "mean_absolute_difference_as_percent_of_the_mean_size": 5.6, "mean_absolute_difference_in_changes_between_members_as_percent_of_their_mean_size": 7.2}, "ωB97M-V against r²SCAN+rVV10": {"on_each_member's_sign": {"agree": 3, "disagree": 0}, "on_each_pair's_order": {"agree": 3, "disagree": 0}, "mean_difference": 0.173, "mean_absolute_difference_as_percent_of_the_mean_size": 5.6, "mean_absolute_difference_in_changes_between_members_as_percent_of_their_mean_size": 7.4}}}]}